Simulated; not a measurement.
{"property": "how strain changes a point defect's energies", "host": "wurtzite AlN", "formula": "AlN", "defect": "Li on a site of Al", "symbol": "Li_Al", "method": "Plane-wave PAW DFT, in a supercell of 300 sites with one k-point at Γ, Gaussian smearing of 0.01 eV and no symmetry, at 0 K and without vibrations, dispersion or spin–orbit coupling. Each charge starts from its own lowest site, structure and spin, which a search of many sites, rebonded shapes and random moves had found in r²SCAN and HSE06, without strain and with an older build. HSE06 relaxed the atoms to 0.005 eV/Å without strain, and to 0.01 at each strain of the series. DD-r²SCAN and r²SCAN each moved the atoms again, without strain. Each method has its own lattice and elastic constants, and its cutoff's middle is 510 eV in HSE06, 570 eV in DD-r²SCAN and 570 eV in r²SCAN. DD-r²SCAN is a dielectric-dependent global hybrid on r²SCAN, whose 23.6% of exact exchange is the inverse of r²SCAN's optical permittivity. G₀W₀ gives only the slope of the host's gap, on r²SCAN's orbitals and lattice and among 6×6×2 k-points, and warned that its gap or screening isn't converged. Each relaxed cell was searched for lower electronic states, with an open shell's net spin held. A strained one starts from the unstrained structure and magnetic order, so another form may come lower under strain. Dipoles come from the stress less the perfect supercell's, averaged over the defect's own symmetry. Charged formation energies have Kumagai and Oba's correction, with r²SCAN's static permittivity and its slope in the strain. Their dipoles take the band edge's own slope, in place of the program's estimated offset.", "known_error": "Against measurements, and as a share of their mean size, HSE06 missed the volumes of 12 dopants in Si, Ge, GaAs and diamond by 20% on average, the pressure shifts of 16 levels in Si, Ge, GaAs and InP by 19%, and the traceless dipoles of 6 defects in Si and diamond by 26%, with every clear sign right. Most of those levels' shifts are largely the band's own. No other host was checked, and so no oxide or nitride.", "definitions": "Strain and stress are positive in tension. The conventional cell's a lies along x and its b in the plane of x and y, and tensors are listed as xx, yy, zz, yz, xz and xy. The elastic dipole is minus the formation energy's slope in the strain, with the atoms' chemical potentials fixed. The relaxation volume is that energy's slope in the pressure, where 1 Å³ is 6.24 meV/GPa. It's the crystal's change of volume at a fixed number of sites. An atom's listed neighbours are only its nearest, and may leave out bonds that are over about a tenth longer. A charged defect's values depend on where its electrons go, and have the Fermi level tied to the valence band's top unless they name the conduction band. Where a strain splits either edge, dipoles and slopes take its mean, while the series takes the highest valence state and the lowest conduction one. Under biaxial strain the crystal is a film on the named plane with a free face, and under uniaxial stress a bar along the named direction with free sides, both by linear elasticity. Slopes are for the printed orientation under each equivalent plane or direction. The series takes at each sign the one that lowers the energy most, as if the defect could turn. Each charge is oriented and turned by itself, so the difference of two charges' printed slopes needn't be a level's. The values hold only for the printed form and its copies under the host's symmetry. Any form on an unlike site or along an unlike bond (basal instead of along c, or the reverse) wasn't strained, though it can lie close in energy and have slopes of the other sign.", "notes": ["By the search it can also take the charge +1, at which it wasn't strained."], "host_crystal": {"space_group": "P6_3mc", "a_b_c_Å": {"HSE06": [3.105, 3.105, 4.968], "DD-r²SCAN": [3.094, 3.094, 4.951], "r²SCAN": [3.107, 3.107, 4.979]}, "volume_per_atom_Å3": {"HSE06": 10.37, "DD-r²SCAN": 10.26, "r²SCAN": 10.41}, "bulk_modulus_GPa": {"HSE06": 212, "DD-r²SCAN": 220, "r²SCAN": 210}, "elastic_constants_in_HSE06_GPa": {"C11": 406, "C12": 140, "C13": 110, "C33": 381, "C44": 123, "C66": 133}, "band_gap_eV": {"HSE06": 5.62, "DD-r²SCAN": 6.79, "r²SCAN": 4.91}, "gap_under_pressure_meV_per_GPa": {"HSE06": 43.7, "DD-r²SCAN": 43.8, "r²SCAN": 42.1, "G₀W₀": 47.5}, "dipole_to_add_per_unit_charge_for_the_conduction_band_in_HSE06_eV": [12.2, 12.2, 4.4, 0.0, 0.0, 0.0]}, "states": [{"charge": 0, "net_spin_μB": 2, "structure_in_HSE06": {"point_group_within_0.04_Å": "m", "in_words": "One Li has 2 N at 1.89 Å and 1 N at 2.20 Å, and lies 0.21 Å from a site of Al, which in the perfect crystal has 4 neighbours at a mean 1.89 Å. The largest moments, in μB, are 0.67 on N and 0.63 on N.", "nearest_atoms_Å": ["Li 0.00 0.00 0.00", "N 1.53 -1.03 -0.42", "N -0.12 1.84 -0.42", "N -1.86 -1.07 -0.49", "N -0.11 -0.06 2.28"]}, "Bader_charges_and_volumes_in_HSE06": "Li +0.87 e and 3.0 Å³; the perfect host's Al +2.48 e and 3.7 Å³; the perfect host's N -2.48 e and 17.0 Å³", "elastic_dipole_eV": {"HSE06": [6.1, 7.9, 3.9, 0.3, 0.6, -1.5], "DD-r²SCAN": [6.5, 8.2, 4.4, 0.3, 0.6, -1.5], "r²SCAN": [5.3, 7.4, 2.8, 0.3, 0.5, -1.8]}, "relaxation_volume_Å3": {"HSE06": 4.4, "DD-r²SCAN": 4.5, "r²SCAN": 3.9}, "slopes_of_the_formation_energy": {"meV_per_%_of_biaxial_strain": {"(0 0 1)": {"HSE06": -118, "DD-r²SCAN": -123, "r²SCAN": -112}}, "meV_per_%_of_strain_under_uniaxial_stress": {"[1 0 0], [1 1 0]": {"HSE06": -30, "DD-r²SCAN": -33, "r²SCAN": -27}, "[0 1 0]": {"HSE06": -65, "DD-r²SCAN": -66, "r²SCAN": -66}}}}, {"charge": -1, "net_spin_μB": 1, "structure_in_HSE06": {"point_group_within_0.04_Å": "3m", "in_words": "One Li has 3 N at 1.95 Å, and lies 0.23 Å from a site of Al, which in the perfect crystal has 4 neighbours at a mean 1.89 Å. The largest moments, in μB, are 0.64 on N.", "nearest_atoms_Å": ["Li 0.00 0.00 0.00", "N 1.66 -0.96 -0.36", "N -1.66 -0.96 -0.36", "N 0.00 1.91 -0.36", "N 0.00 0.00 2.36"]}, "Bader_charges_and_volumes_in_HSE06": "Li +0.87 e and 2.9 Å³", "elastic_dipole_eV": {"HSE06": [10.4, 10.4, -4.4, 0.0, 0.0, 0.0], "DD-r²SCAN": [10.8, 10.8, -4.3, 0.0, 0.0, 0.0], "r²SCAN": [10.1, 10.1, -5.5, 0.0, 0.0, 0.0]}, "relaxation_volume_Å3": {"HSE06": 3.6, "DD-r²SCAN": 3.7, "r²SCAN": 3.3}, "relaxation_volume_with_the_Fermi_level_at_the_conduction_band_Å3": {"HSE06": -3.3, "DD-r²SCAN": -3.3, "r²SCAN": -3.5}, "slopes_of_the_formation_energy": {"meV_per_%_of_biaxial_strain": {"(0 0 1)": {"HSE06": -233, "DD-r²SCAN": -239, "r²SCAN": -233}}, "meV_per_%_of_strain_under_uniaxial_stress": {"[1 0 0], [1 1 0], [0 1 0]": {"HSE06": -83, "DD-r²SCAN": -85, "r²SCAN": -83}}}}, {"charge": -2, "net_spin_μB": 0, "structure_in_HSE06": {"point_group_within_0.1_Å": "3m", "in_words": "One Li has 4 N at 2.02 to 2.06 Å, and lies on a site of Al, which in the perfect crystal has 4 neighbours at a mean 1.89 Å.", "nearest_atoms_Å": ["Li 0.00 0.00 0.00", "N 1.67 -0.96 -0.63", "N -1.67 -0.96 -0.63", "N 0.00 1.92 -0.63", "N 0.00 0.00 2.06"]}, "Bader_charges_and_volumes_in_HSE06": "Li +0.87 e and 2.9 Å³", "elastic_dipole_eV": {"HSE06": [13.4, 13.4, -8.1, 0.0, 0.0, 0.0], "DD-r²SCAN": [13.8, 13.8, -8.2, 0.0, 0.0, 0.0], "r²SCAN": [13.0, 13.0, -8.5, 0.0, 0.0, 0.0]}, "relaxation_volume_Å3": {"HSE06": 4.0, "DD-r²SCAN": 4.0, "r²SCAN": 3.8}, "relaxation_volume_with_the_Fermi_level_at_the_conduction_band_Å3": {"HSE06": -10.0, "DD-r²SCAN": -10.0, "r²SCAN": -9.7}, "slopes_of_the_formation_energy": {"meV_per_%_of_biaxial_strain": {"(0 0 1)": {"HSE06": -314, "DD-r²SCAN": -322, "r²SCAN": -308}}, "meV_per_%_of_strain_under_uniaxial_stress": {"[1 0 0], [1 1 0], [0 1 0]": {"HSE06": -111, "DD-r²SCAN": -115, "r²SCAN": -110}}}}], "levels": [{"transition": "(0/-1)", "above_the_valence_band_eV": {"HSE06": 1.08, "DD-r²SCAN": 1.61, "r²SCAN": 0.66}, "growth_of_its_distance_from_the_valence_band_meV_per_GPa": {"HSE06": -5, "DD-r²SCAN": -5, "r²SCAN": -4}, "growth_of_its_distance_from_the_conduction_band_meV_per_GPa": {"HSE06": 49, "DD-r²SCAN": 49, "r²SCAN": 46}}, {"transition": "(-1/-2)", "above_the_valence_band_eV": {"HSE06": 1.8, "DD-r²SCAN": 2.35, "r²SCAN": 1.36}, "growth_of_its_distance_from_the_valence_band_meV_per_GPa": {"HSE06": 2, "DD-r²SCAN": 2, "r²SCAN": 3}, "growth_of_its_distance_from_the_conduction_band_meV_per_GPa": {"HSE06": 41, "DD-r²SCAN": 42, "r²SCAN": 39}}], "agreement_of_the_methods": "Each of the defect's volumes and slopes has 3 methods. Of the 15 that aren't close to zero, they agree on every sign, and their range is a median 6% of the largest size. They agree on the order of the charges' volumes.", "series_in_HSE06": {"hydrostatic_pressure": {"volume_change_%": [-1.5, 0.0, 1.5], "pressure_GPa": [3.27, 0.0, -3.08], "band_gap_eV": [5.761, 5.623, 5.485], "charge_0": {"change_in_formation_energy_meV": [84, 0, -92], "mean_distance_from_Li_to_its_2_nearest_N_Å": [1.883, 1.894, 1.905]}, "charge_-1": {"change_in_formation_energy_meV": [67, 0, -76], "mean_distance_from_Li_to_its_3_nearest_N_Å": [1.932, 1.948, 1.964]}, "charge_-2": {"change_in_formation_energy_meV": [73, 0, -82], "mean_distance_from_Li_to_its_4_nearest_N_Å": [2.012, 2.032, 2.051]}, "(0/-1)_above_the_valence_band_eV": [1.065, 1.082, 1.098], "(-1/-2)_above_the_valence_band_eV": [1.808, 1.802, 1.796]}, "biaxial_strain_on_(0 0 1)": {"strain_%": [-2.0, -1.0, 0.0, 1.0, 2.0], "stress_GPa": [-10.51, -5.05, 0.0, 4.65, 8.92], "volume_change_per_unit_strain": 1.42, "band_gap_eV": [6.014, 5.84, 5.623, 5.405, 5.189], "rise_of_the_valence_top_beyond_its_mean_slope_meV": [28, -2, 0, -4, -15], "charge_0": {"change_in_formation_energy_meV": [195, 108, 0, -127, -270], "mean_distance_from_Li_to_its_2_nearest_N_Å": [1.865, 1.879, 1.894, 1.91, 1.927]}, "charge_-1": {"change_in_formation_energy_meV": [416, 231, 0, -235, -472], "mean_distance_from_Li_to_its_3_nearest_N_Å": [1.902, 1.924, 1.948, 1.973, 1.998]}, "charge_-2": {"change_in_formation_energy_meV": [538, 310, 0, -315, -633], "mean_distance_from_Li_to_its_4_nearest_N_Å": [1.992, 2.012, 2.032, 2.052, 2.074]}, "(0/-1)_above_the_valence_band_eV": [1.303, 1.205, 1.082, 0.974, 0.879], "(-1/-2)_above_the_valence_band_eV": [1.924, 1.882, 1.802, 1.722, 1.642]}, "uniaxial_stress_along_[1 0 0]_unless_another_is_named": {"strain_%": [-1.0, 0.0, 1.0], "stress_GPa": [-3.53, 0.0, 3.35], "volume_change_per_unit_strain": 0.51, "band_gap_eV": [5.698, 5.623, 5.544], "charge_0": {"direction": ["[1 0 0]", null, "[0 1 0]"], "change_in_formation_energy_meV": [23, 0, -67], "mean_distance_from_Li_to_its_2_nearest_N_Å": [1.89, 1.894, 1.902]}, "charge_-1": {"change_in_formation_energy_meV": [81, 0, -85], "mean_distance_from_Li_to_its_3_nearest_N_Å": [1.94, 1.948, 1.957]}, "charge_-2": {"change_in_formation_energy_meV": [108, 0, -114], "mean_distance_from_Li_to_its_4_nearest_N_Å": [2.025, 2.032, 2.039]}, "(0/-1)_above_the_valence_band_eV": [1.139, 1.082, 1.064], "(-1/-2)_above_the_valence_band_eV": [1.83, 1.802, 1.773]}}, "run_times": ["HSE06 relaxation and search for lower states of the perfect supercell, in the DFT code (300 atoms): 30 s on one H100.", "HSE06 relaxation and search for lower states, in the DFT code, 3 runs (300 atoms): 33 to 42 s each on one H200.", "HSE06 relaxations and searches for lower states under strain of the perfect supercell, in the DFT code, 4 runs (300 atoms): 50 to 97 s each on one H200.", "HSE06 relaxations and searches for lower states under strain, in the DFT code, 3 runs (300 atoms): 196 to 217 s each on one H200.", "DD-r²SCAN relaxation and search for lower states of the perfect supercell, in the DFT code (300 atoms): 43 s on one H200.", "DD-r²SCAN relaxation and search for lower states, in the DFT code, 3 runs (300 atoms): 41 to 53 s each on one H200.", "r²SCAN relaxation and search for lower states of the perfect supercell, in the DFT code (300 atoms): 66 s on 16 vCPUs (AMD EPYC).", "r²SCAN relaxation and search for lower states, in the DFT code, 3 runs (300 atoms): 63 to 187 s each on 16 vCPUs (AMD EPYC)."]}